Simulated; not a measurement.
{"property": "how strain changes a point defect's energies", "host": "In0.5Ga0.5As ordered in (001) planes", "formula": "InGaAs2", "defect": "Be on a site of Ga paired with an interstitial H", "symbol": "Be_Ga–H_i", "method": "Plane-wave PAW DFT, in a supercell of 256 sites with one k-point away from Γ, Gaussian smearing of 0.01 eV and no symmetry, at 0 K and without vibrations, dispersion or spin–orbit coupling. Each charge starts from its own lowest site, structure and spin, which a search of many sites, rebonded shapes and random moves had found in r²SCAN and HSE06, without strain and with an older build. HSE06 relaxed the atoms to 0.005 eV/Å without strain, and to 0.01 at each strain of the series. DD-r²SCAN and r²SCAN each moved the atoms again, without strain. Each method has its own lattice and elastic constants, and its cutoff's middle is 510 eV in HSE06, 570 eV in DD-r²SCAN and 570 eV in r²SCAN. DD-r²SCAN is a dielectric-dependent global hybrid on r²SCAN, whose 8.0% of exact exchange is the inverse of r²SCAN's optical permittivity. Each relaxed cell was searched for lower electronic states. A strained one starts from the unstrained structure and magnetic order, so another form may come lower under strain. Dipoles come from the stress less the perfect supercell's, averaged over the defect's own symmetry.", "known_error": "Against measurements, and as a share of their mean size, HSE06 missed the volumes of 12 dopants in Si, Ge, GaAs and diamond by 20% on average, the pressure shifts of 16 levels in Si, Ge, GaAs and InP by 19%, and the traceless dipoles of 6 defects in Si and diamond by 26%, with every clear sign right. Most of those levels' shifts are largely the band's own. No other host was checked, and so no oxide or nitride.", "definitions": "Strain and stress are positive in tension. The conventional cell's a lies along x and its b in the plane of x and y, and tensors are listed as xx, yy, zz, yz, xz and xy. The elastic dipole is minus the formation energy's slope in the strain, with the atoms' chemical potentials fixed. The relaxation volume is that energy's slope in the pressure, where 1 Å³ is 6.24 meV/GPa. It's the crystal's change of volume at a fixed number of sites. An atom's listed neighbours are only its nearest, and may leave out bonds that are over about a tenth longer. This ordered cell's [1 0 0] is zinc blende's [1 1 0]. Under biaxial strain the crystal is a film on the named plane with a free face, and under uniaxial stress a bar along the named direction with free sides, both by linear elasticity. Slopes are for the printed orientation under each equivalent plane or direction. The series takes at each sign the one that lowers the energy most, as if the defect could turn. The values hold only for the printed form and its copies under the host's symmetry. Any form on an unlike site or along an unlike bond wasn't strained, though it can lie close in energy and have slopes of the other sign.", "notes": [], "host_crystal": {"space_group": "P-4m2", "a_b_c_Å": {"HSE06": [4.16, 4.16, 5.926], "DD-r²SCAN": [4.145, 4.145, 5.91], "r²SCAN": [4.153, 4.153, 5.922]}, "volume_per_atom_Å3": {"HSE06": 25.64, "DD-r²SCAN": 25.38, "r²SCAN": 25.54}, "bulk_modulus_GPa": {"HSE06": 64, "DD-r²SCAN": 66, "r²SCAN": 64}, "elastic_constants_in_HSE06_GPa": {"C11": 119, "C12": 24, "C13": 47, "C33": 100, "C44": 47, "C66": 25}, "band_gap_eV": {"HSE06": 0.61, "DD-r²SCAN": 0.67, "r²SCAN": 0.3}, "gap_under_pressure_meV_per_GPa": {"HSE06": 103.5, "DD-r²SCAN": 99.6, "r²SCAN": 96.0}}, "states": [{"charge": 0, "net_spin_μB": 0, "structure_in_HSE06": {"point_group_within_0.04_Å": "m", "in_words": "One Be has 1 H at 1.93 Å and 3 As at 2.23 to 2.25 Å, and lies 0.56 Å from a site of Ga, which in the perfect crystal has 4 neighbours at a mean 2.49 Å. One H lies between the sites, with 1 As at 1.53 Å. The host's other largest moves are As by 0.40 Å.", "nearest_atoms_Å": ["Be 0.85 0.00 0.46", "H -0.85 0.00 -0.46", "As -2.05 0.00 -1.41", "As 2.43 0.00 -1.12", "As 0.41 -1.97 1.46", "As 0.41 1.96 1.46"]}, "Bader_charges_and_volumes_in_HSE06": "Be +1.55 e and 3.2 Å³; H -0.31 e and 8.3 Å³; the perfect host's As -0.83 e and 31.3 Å³; the perfect host's Ga +0.82 e and 17.1 Å³; the perfect host's In +0.84 e and 22.8 Å³", "elastic_dipole_eV": {"HSE06": [2.4, -2.2, -0.9, 0.0, 1.5, 0.0], "DD-r²SCAN": [2.6, -1.9, -0.7, 0.0, 1.3, 0.0], "r²SCAN": [2.4, -2.0, -0.8, 0.0, 1.2, 0.0]}, "relaxation_volume_Å3": {"HSE06": -0.5, "DD-r²SCAN": 0.0, "r²SCAN": -0.3}, "slopes_of_the_formation_energy": {"meV_per_%_of_biaxial_strain": {"(0 0 1)": {"HSE06": -11, "DD-r²SCAN": -14, "r²SCAN": -12}}, "meV_per_%_of_strain_under_uniaxial_stress": {"[1 0 0]": {"HSE06": -28, "DD-r²SCAN": -30, "r²SCAN": -28}, "[0 1 0]": {"HSE06": 18, "DD-r²SCAN": 16, "r²SCAN": 16}}}}], "agreement_of_the_methods": "Each of the defect's volumes and slopes has 3 methods. Of the 3 that aren't close to zero, they agree on every sign, and their range is a median 11% of the largest size.", "series_in_HSE06": {"hydrostatic_pressure": {"volume_change_%": [-1.5, 0.0, 1.5], "pressure_GPa": [1.0, 0.0, -0.92], "band_gap_eV": [0.708, 0.608, 0.509], "charge_0": {"change_in_formation_energy_meV": [-4, 0, 2], "mean_distance_from_Be_to_its_1_nearest_H_Å": [1.894, 1.934, 1.97], "mean_distance_from_H_to_its_1_nearest_As_Å": [1.525, 1.526, 1.528]}}, "biaxial_strain_on_(0 0 1)": {"strain_%": [-2.0, -1.0, 0.0, 1.0, 2.0], "stress_GPa": [-2.12, -1.02, 0.0, 0.96, 1.85], "volume_change_per_unit_strain": 1.05, "band_gap_eV": [0.675, 0.645, 0.608, 0.566, 0.484], "charge_0": {"change_in_formation_energy_meV": [11, 8, 0, -13, -30], "mean_distance_from_Be_to_its_1_nearest_H_Å": [1.852, 1.887, 1.934, 1.984, 2.036], "mean_distance_from_H_to_its_1_nearest_As_Å": [1.525, 1.526, 1.526, 1.526, 1.526]}}, "uniaxial_stress_along_[1 0 0]_unless_another_is_named": {"strain_%": [-1.0, 0.0, 1.0], "stress_GPa": [-0.99, 0.0, 0.95], "volume_change_per_unit_strain": 0.52, "band_gap_eV": [0.587, 0.608, 0.552], "charge_0": {"direction": ["[0 1 0]", null, "[1 0 0]"], "change_in_formation_energy_meV": [-18, 0, -31], "mean_distance_from_Be_to_its_1_nearest_H_Å": [1.937, 1.934, 1.99], "mean_distance_from_H_to_its_1_nearest_As_Å": [1.526, 1.526, 1.526]}}}, "run_times": ["HSE06 relaxation and search for lower states of the perfect supercell, in the DFT code (256 atoms): 148 s on one H200.", "HSE06 relaxation and search for lower states, in the DFT code (257 atoms): 169 s on one H100.", "HSE06 relaxations and searches for lower states under strain of the perfect supercell, in the DFT code, 4 runs (256 atoms): 276 to 542 s each on one H200.", "HSE06 relaxations and searches for lower states under strain, in the DFT code (257 atoms): 1,329 s on one H100.", "DD-r²SCAN relaxation and search for lower states of the perfect supercell, in the DFT code (256 atoms): 181 s on one H200.", "DD-r²SCAN relaxation and search for lower states, in the DFT code (257 atoms): 250 s on one H100.", "r²SCAN relaxation and search for lower states of the perfect supercell, in the DFT code (256 atoms): 407 s on 32 vCPUs (AMD EPYC).", "r²SCAN relaxation and search for lower states, in the DFT code (257 atoms): 926 s on 32 vCPUs (AMD EPYC 9755)."]}